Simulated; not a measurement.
{"formula": "BaY2MnS5", "space_group": "I4/mcm", "property": "Bader charges", "method": {"name": "r²SCAN, with Bader's analysis of the density", "program": "our DFT code", "known_error": "In our tests on over 100 crystals, our DFT code's and VASP's mean charges of an element differed by 0.01 e in the median, and by about 0.3 e at most, in perchlorates, where our DFT code's match a calculation with all the electrons."}, "notes": ["A Bader charge is not an oxidation state: in a salt it's usually smaller, and in an alloy it also counts how the atoms share the space.", "Our own script averages the atoms' charges, and gives any maximum of the density on a bond between two like atoms of a non-metal or metalloid to those atoms.", "The remaining notes are on the crystal's structure and ground state.", "r²SCAN can choose the wrong magnetic order, or give one to a crystal that really has none."], "caution": "The crystal's structure or ground state is in some doubt; see the notes after the results.", "values": {"mean_charges_e": {"Ba": 1.52, "Y": 2.03, "Mn": 1.16, "S": -1.35}, "mean_basin_volumes_Å3": {"Ba": 25.8, "Y": 14.4, "Mn": 12.7, "S": 27.2}}, "structure": {"cell": {"a": 7.721, "c": 13.65}, "sites": [["Ba", "4a", 0, 0, 0.25], ["Y", "8h", 0.1621, 0.6621, 0], ["Mn", "4b", 0, 0.5, 0.25], ["S", "4c", 0, 0, 0], ["S", "16l", 0.1508, 0.6508, 0.3706]], "relaxed_in": "r²SCAN", "starting_structure": "a guess, made by putting other elements into another crystal's structure, and relaxing or resizing it with learned potentials"}, "ground_state": {"method": "r²SCAN", "program": "our DFT code", "energy_above_hull_meV_per_atom": 78, "magnetic_order": "antiferromagnetic"}, "notes_on_the_results": {"notes": ["The remaining notes are on the crystal's structure and ground state.", "Without a U, the gap in r²SCAN of a compound with moments on an open d shell can be several times too narrow."]}, "run_times": {"this_property": ["Our DFT code, r²SCAN single point with Bader charges (18 atoms, 5×5×5 k-mesh, spin-polarised): 20 s on 16 vCPUs (AMD EPYC)."]}}